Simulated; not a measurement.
{"formula": "La3Pd13B2", "space_group": "P6/mmm", "property": "plasma frequency and Fermi velocity", "method": {"name": "r²SCAN", "program": "The DFT code and BoltzTraP2 26.3.1", "known_error": "In our tests on 28 metals, its plasma frequencies missed the measured ones by 13% in the median and were mostly too high, most of all in the magnets Fe and FeSn, at 1.7 and 2.6 times the measured."}, "notes": ["BoltzTraP2 interpolated the bands from 2604 irreducible k-points. The sums over the Fermi surface are at 300 K, without spin–orbit coupling. The plasma frequency is Drude's, unscreened. All electrons are taken to have one mean free path λ, which isn't calculated. Correlations that make electrons heavier are left out."], "values": {"plasma_frequency_eV": 3.04, "rms_fermi_velocity_1e5_m_per_s": 4.59, "resistivity_times_mean_free_path_1e-16_ohm_m2": 25.4, "lowest_plasma_frequency_eV": 3.02, "highest_plasma_frequency_eV": 3.08, "resistivity_times_mean_free_path_along_best_axis_1e-16_ohm_m2": 25.1, "resistivity_times_mean_free_path_along_worst_axis_1e-16_ohm_m2": 26.1}, "structure": {"cell": {"a": 5.436, "c": 12.121}, "sites": [["La", "1a", 0, 0, 0], ["La", "2e", 0, 0, 0.3345], ["Pd", "3g", 0.5, 0, 0.5], ["Pd", "4h", "1/3", "2/3", 0.3142], ["Pd", "6i", 0.5, 0, 0.1241], ["B", "2c", "1/3", "2/3", 0]], "relaxed_in": "r²SCAN", "starting_structure": "a guess, made by putting other elements into another crystal's structure, and relaxing or resizing it with learned potentials"}, "ground_state": {"method": "r²SCAN", "program": "dft", "energy_above_hull_meV_per_atom": 0, "magnetic_order": "none"}, "notes_on_the_results": {"notes": ["The plasma frequency is 3.02 eV in the ab plane and 3.08 along c, with a root mean square of 3.04. On their own k-mesh, these sums have 0.29 states per eV and atom at the Fermi level.", "The resistivity times λ is 25.1 × 10⁻¹⁶ Ω m² in the ab plane and 26.1 along c, with a harmonic mean of 25.4."]}, "run_times": {"this_property": ["r²SCAN single point with band energies, 16 runs (18 atoms, 196 k-points): from 9 s (bands at 36 k-points) to 1.9 min (bands at 320 k-points) on 16 vCPUs, summing to 12 min.", "BoltzTraP2, band interpolation and Boltzmann transport, 6 runs (18 atoms, 10 bands): from 3 s (36 irreducible k-points) to 59 s (2,604 irreducible k-points) on 4 vCPUs (Intel Xeon), summing to 85 s.", "Together these used 3.4 vCPU-hours."]}}